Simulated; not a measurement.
{"property": "segregation of a dopant, solute or vacancy to a planar fault", "host": "InN", "host_structure": "wurtzite", "fault": "I1 stacking fault on (0 0 0 1)", "guest": "Bi on a site of N, neutral", "series": ["Guests on sites of N at the I1 stacking fault on (0 0 0 1) in wurtzite InN"], "definition": "A segregation energy is that of the cell with the guest at a site, less that with it at the reference, 12.5 Å from the fault's middle. A negative one means that the fault binds the guest. The record is for this charge alone, which needn't be the stable one.", "method": "r²SCAN in our DFT code, with plane waves and PAW, in a fixed periodic cell of 216 sites, in which the faults lie 26 Å apart and the guest 12.3 Å from its images. The learned potential PET-MAD, which knows no charge, relaxed 24 starts, with the guest or its neighbours pushed off each site. r²SCAN relaxed every atom, from each ideal site and from a form off it, shaken and without symmetry. The plane waves faded out smoothly about a cutoff of 510 eV, with Gaussian smearing of 0.01 eV, and energies are taken to zero width. The k-mesh was 2×2×1, shifted off Γ. Our DFT code's search for lower electronic states ran on each final structure, and included magnetic ones. HSE06 and PBEsol repeated the main sites as single points on r²SCAN's structures, at 480 and 480 eV. The structures were scaled by 0.998 for PBEsol, which brings the pure host to that functional's own volume. As one of a random few per cent, r²SCAN's single points were repeated in VASP 6.6.1, at 520 eV and from our DFT code's moments. There is no spin–orbit coupling, and no vibration or temperature. Neighbours are listed out to 2.64 Å, or to 1.22 times the nearest one's distance if that is more.", "known_errors": "No segregation energy has been checked against a measurement. Wider or longer cells moved ten guests' energies by 0.003 eV (3%) on average, and at most by 0.019. A search with about three times the starts, and harder shakes, changed one of 32 cases drawn at random by over 0.01 eV: an interstitial H, by 0.08. None of those guests had a lone pair.", "segregation_energy_on_the_site_nearest_the_fault's_middle_eV": {"r2SCAN": -0.115, "HSE06": -0.129, "PBEsol": -0.098, "r2SCAN in VASP": -0.107}, "agreement": "The methods agree on the sign. They span 0.031, or 28% of their mean size.", "sites": [{"height_ang": 1.09, "segregation_energy_eV": {"r2SCAN": -0.115, "HSE06": -0.129, "PBEsol": -0.098, "r2SCAN in VASP": -0.107}, "r2SCAN": {"without_the_guest": {"stacking": "cubic", "neighbours_ang": "3 In at 2.164, 1 In at 2.176", "bader_charge_e": -1.54}, "neighbours_ang": "3 In at 2.668, 1 In at 2.686", "move_off_the_site_ang": 0.15, "bader_charge_e": -0.72, "gap_on_a_mesh_that_misses_the_band_edges_eV": 0.72}}, {"height_ang": -1.78, "segregation_energy_eV": {"r2SCAN": -0.11, "HSE06": -0.117, "PBEsol": -0.093, "r2SCAN in VASP": -0.1}, "r2SCAN": {"without_the_guest": {"stacking": "hexagonal", "neighbours_ang": "3 In at 2.163, 1 In at 2.169", "bader_charge_e": -1.54}, "neighbours_ang": "3 In at 2.663, 1 In at 2.690", "move_off_the_site_ang": 0.09, "bader_charge_e": -0.71, "gap_on_a_mesh_that_misses_the_band_edges_eV": 0.69}}, {"height_ang": 3.95, "segregation_energy_eV": {"r2SCAN": 0.047}, "r2SCAN": {"without_the_guest": {"stacking": "hexagonal", "neighbours_ang": "3 In at 2.162, 1 In at 2.170", "bader_charge_e": -1.55}, "neighbours_ang": "4 In at 2.664", "move_off_the_site_ang": 0.06, "bader_charge_e": -0.74, "gap_on_a_mesh_that_misses_the_band_edges_eV": 0.75}}, {"height_ang": -4.65, "segregation_energy_eV": {"r2SCAN": 0.002}, "r2SCAN": {"without_the_guest": {"stacking": "hexagonal", "neighbours_ang": "3 In at 2.162, 1 In at 2.170", "bader_charge_e": -1.55}, "neighbours_ang": "3 In at 2.666, 1 In at 2.685", "move_off_the_site_ang": 0.14, "bader_charge_e": -0.73, "gap_on_a_mesh_that_misses_the_band_edges_eV": 0.65}}, {"height_ang": -10.37, "segregation_energy_eV": {"r2SCAN": 0.0}, "r2SCAN": {"without_the_guest": {"stacking": "hexagonal", "neighbours_ang": "3 In at 2.162, 1 In at 2.170", "bader_charge_e": -1.55}, "neighbours_ang": "3 In at 2.667, 1 In at 2.686", "move_off_the_site_ang": 0.14, "bader_charge_e": -0.74, "gap_on_a_mesh_that_misses_the_band_edges_eV": 0.68}}, {"height_ang": 12.54, "role": "the reference", "stands_at_eV": 0.0, "r2SCAN": {"without_the_guest": {"stacking": "hexagonal", "neighbours_ang": "3 In at 2.162, 1 In at 2.170", "bader_charge_e": -1.55}, "neighbours_ang": "3 In at 2.666, 1 In at 2.685", "move_off_the_site_ang": 0.14, "bader_charge_e": -0.74, "gap_on_a_mesh_that_misses_the_band_edges_eV": 0.69}}], "change_in_the_fault's_energy_for_each_percent_of_those_sites_mJ_per_m2": {"about": "It's an estimate for dilute guests spread at random, with no segregation. One part sums the energies on the 4 atomic planes of N nearest the fault, and is uncertain by about 0.3, from the reference alone. The other is from the clean fault's energies in our DFT code under biaxial strains of ±2%, as each per cent changes the lattice by +0.3%, taken as alike along all axes.", "r2SCAN": -0.8, "its_parts": {"from_the_sites": -2.6, "from_the_lattice": 1.8}}, "relaxation_volume_at_the_reference_from_the_cell's_pressure_r2SCAN_ang3": 28.1, "clean_fault_r2SCAN": {"energy_mJ_per_m2": 40.8, "expansion_along_the_normal_ang": 0.02, "volume_for_each_site_ang3": 15.6}, "perfect_crystal_r2SCAN": {"space_group": "P6_3mc (186)", "unstrained_cell_to_which_the_indices_refer": {"a_ang": 3.548, "b_ang": 3.548, "c_ang": 5.722, "alpha": 90.0, "beta": 90.0, "gamma": 120.0}, "bulk_modulus_at_fixed_shape_and_sites_GPa": 140, "unstrained_gap_eV": 0.08}, "structures_r2SCAN": {"about": "The atoms are those nearest the guest, in Å from it, with z along the fault's normal.", "cell_ang": [[10.643, -6.145, 0.0], [0.0, 12.289, 0.0], [-1.774, 1.024, 25.769]], "at_a_height_of_1.09_ang": ["Bi 0.000 0.000 0.000", "In 2.138 1.235 1.008", "In -0.004 -2.470 1.008", "In -2.141 1.232 1.007", "In -0.003 -0.001 -2.686", "N 1.861 -1.076 -2.874", "N -0.002 2.151 -2.875", "N -1.865 -1.077 -2.875", "In -0.002 -0.001 3.633", "N 1.834 -3.193 0.155", "N -1.848 3.186 0.154", "N 1.846 3.188 0.154", "N 3.684 0.005 0.155", "N -1.840 -3.195 0.154", "N -3.687 0.005 0.154", "N 1.839 1.062 3.141", "N -1.844 1.062 3.139", "N -0.002 -2.127 3.141"], "at_the_reference": ["Bi 0.000 0.000 0.000", "In -0.003 -2.469 1.007", "In 2.137 1.234 1.007", "In -2.140 1.233 1.006", "In -0.001 0.000 -2.685", "N 1.857 1.072 -2.902", "N -0.001 -2.146 -2.901", "N -1.860 1.072 -2.902", "In -0.001 0.000 3.625", "N 1.823 -3.197 0.136", "N -1.857 3.177 0.135", "N 1.856 3.179 0.136", "N 3.682 0.018 0.136", "N -1.826 -3.199 0.135", "N -3.684 0.018 0.135", "N -1.842 1.062 3.133", "N 1.840 1.063 3.134", "N -0.001 -2.126 3.134"]}, "run_times": ["r²SCAN relaxation of the perfect crystal, in our DFT code (4 atoms): 14 s on 8 vCPUs (AMD EPYC).", "r²SCAN relaxation of a fault, with single points of it and of the perfect crystal, in our DFT code (18 atoms): 140 s on 16 vCPUs (Intel Xeon).", "a search of a guest's sites and forms on the learned potential PET-MAD (216 atoms): 257 s on 16 vCPUs (AMD EPYC).", "r²SCAN runs of the wide cell without a guest, in our DFT code, 2 runs (216 atoms): 85 to 761 s each on 16 vCPUs (Intel Xeon).", "r²SCAN relaxation and single point of a guest at one site, in our DFT code, 12 runs (216 atoms): 545 to 3,742 s each on 16 vCPUs (AMD EPYC, Intel Xeon).", "HSE06 single points on r²SCAN's structures, in our DFT code (216 atoms): 88 s on one H100.", "PBEsol search for the perfect crystal's volume, in our DFT code (4 atoms): 5 s on 8 vCPUs (AMD EPYC).", "PBEsol single points on r²SCAN's structures, in our DFT code, 3 runs (216 atoms): 213 to 1,117 s each on 16 vCPUs (AMD EPYC, Intel Xeon)."]}